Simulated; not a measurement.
{"formula": "YRh4Ga2", "space_group": "Pnma", "property": "orbital make-up of the electronic states", "method": {"name": "r²SCAN, with Löwdin's projections of the states", "program": "our DFT code", "known_error": "In our tests on 61 crystals, our DFT code and VASP agreed within 0.05 eV on a centre and 1 point on a share nine times in ten, but another choice of orbitals often changes a share by 10 to 60% of itself, and typically moves a centre by 0.1 eV, or by 0.3 for an early metal's d and 0.7 for a metal's p."}, "notes": ["Our DFT code projects the states on free atoms' orbitals, made orthogonal by Löwdin's method, and our own script averages over energy, so counts and shares are approximate.", "A shell's centre is the mean energy of the middle 80% of its filled states, over all its element's atoms, and its marks are the means around their 10% and 90% points. Its count includes its share of the bonds, so a formally empty shell has one too.", "Energies are from the Fermi level, and states are counted down to −12 eV, or −17 for Y 4d, Ga 4s and Ga 4p. A shell may have gaps between its marks, so its centre is a mean and needn't be a level. Weight in a distant band can pull a mark far out, and the centre too.", "Densities of states are of both spins, and are converged to about 5%, except beside narrow peaks and in dips. Those at the Fermi level are averaged over about 0.1 eV, so beside a steep edge they take in its tail.", "The rest of the states lies in shells that aren't named, such as most elements' outer s, or in no orbital, as between the atoms. Most metals' empty p shells aren't projected on, so their neighbours' counts and shares take in part of that weight.", "The d shell of Y is wide enough to take in part of the neighbours' states, so its weight in the filled states and at the Fermi level can be too high."], "values": {"filled_shells": {"Y 4d": {"electrons_per_atom": 1.9, "centre_eV": -2.74, "lower_mark_eV": -6.1, "upper_mark_eV": -0.7}, "Rh 4d": {"electrons_per_atom": 8.4, "centre_eV": -2.28, "lower_mark_eV": -4.2, "upper_mark_eV": -0.7}, "Ga 4s": {"electrons_per_atom": 1.1, "centre_eV": -7.17, "lower_mark_eV": -8.4, "upper_mark_eV": -3.0}, "Ga 4p": {"electrons_per_atom": 2.1, "centre_eV": -3.38, "lower_mark_eV": -5.3, "upper_mark_eV": -0.9}}, "states_at_the_fermi_level_per_eV_per_atom": 0.48, "mean_states_per_eV_per_atom_in_ranges_from_the_fermi_level": {"−1.5 to 0 eV": 1.17, "−0.3 to 0 eV": 0.58, "0 to 0.3 eV": 0.41, "0 to 1.5 eV": 0.39}, "shares_at_the_fermi_level_percent": {"Rh 4d": 73, "Ga 4p": 12, "Y 4d": 7, "Ga 4s": 3, "the rest": 6}, "states_at_the_fermi_level_per_eV_per_atom_of_its_element": {"Y 4d": 0.22, "Rh 4d": 0.62, "Ga 4s": 0.043, "Ga 4p": 0.2}}, "structure": {"cell": {"a": 11.247, "b": 4.219, "c": 9.184}, "sites": [["Y", "4c", 0.1736, 0.25, 0.1458], ["Rh", "4c", 0.0011, 0.25, 0.879], ["Rh", "4c", 0.1579, 0.25, 0.4989], ["Rh", "4c", 0.2259, 0.25, 0.7989], ["Rh", "4c", 0.4387, 0.25, 0.1663], ["Ga", "4c", 0.3657, 0.25, 0.4117], ["Ga", "4c", 0.4383, 0.25, 0.8874]], "relaxed_in": "r²SCAN", "starting_structure": "a guess, made by putting other elements into another crystal's structure, and relaxing or resizing it with learned potentials"}, "ground_state": {"method": "r²SCAN", "program": "our DFT code", "energy_above_hull_meV_per_atom": 0, "magnetic_order": "none"}, "notes_on_the_results": {"notes": ["Within 1.5 eV of the Fermi level the density of states, per eV and atom and averaged over about 0.1 eV, is highest (1.74) at −1.45 eV. Within 1.5 eV of the Fermi level it is lowest (0.20) at +0.85 eV."]}, "run_times": {"this_property": ["Our DFT code, r²SCAN single point with density of states (28 atoms, 144 k-points, 672-point k-mesh for the density of states): 3.5 min on 16 vCPUs (Intel Xeon)."]}}